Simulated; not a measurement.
{"series": "Pairs of a vacancy of O with a defect on a site of O in monoclinic HfO2, at the charge 0", "what_changes": "the partner", "about": "These values are gathered from the members' own records, and the series may have further members that aren't given here. A pair of members is compared in the methods that have both. The methods disagree on it if two put it in opposite orders, each by more than any stated margin, and it's otherwise too close to tell if one is within that margin. Signs are counted likewise. A percentage is null where the mean size is within the margin. Agreement between methods doesn't show that they're right.", "quantities": [{"quantity": "the relaxation volume, in Å³", "methods_and_checks": ["Plane-wave PAW DFT, from supercells' stresses, with each method on its own lattice. Against measurements, and as a share of their mean size, HSE06 missed the volumes of 12 dopants in Si, Ge, GaAs and diamond by 20% on average, the pressure shifts of 16 levels in Si, Ge, GaAs and InP by 19%, and the traceless dipoles of 6 defects in Si and diamond by 26%, with every clear sign right. Most of those levels' shifts are largely the band's own. No other host was checked, and so no oxide or nitride."], "members": [{"member": "C on a site of O", "HSE06": 4.4, "DD-r²SCAN": 5.9, "r²SCAN": 5.4}, {"member": "F on a site of O", "HSE06": -0.4, "DD-r²SCAN": -0.3, "r²SCAN": -0.4}, {"member": "N on a site of O", "HSE06": -0.2, "DD-r²SCAN": 0.7, "r²SCAN": 0.5}, {"member": "S on a site of O", "HSE06": 2.4, "DD-r²SCAN": 1.8, "r²SCAN": 2.1}, {"member": "a vacancy of O", "HSE06": -2.1, "DD-r²SCAN": -2.3, "r²SCAN": -2.5}], "agreement": {"margin": 0.7, "all methods": {"on_each_member's_sign": {"agree": 3, "disagree": 0, "too_close_to_tell": 2}, "on_each_pair's_order": {"agree": 9, "disagree": 0, "too_close_to_tell": 1}}, "DD-r²SCAN against HSE06": {"on_each_member's_sign": {"agree": 3, "disagree": 0, "too_close_to_tell": 2}, "on_each_pair's_order": {"agree": 9, "disagree": 0, "too_close_to_tell": 1}, "mean_difference": 0.34, "mean_absolute_difference_as_percent_of_the_mean_size": 34.7, "mean_absolute_difference_in_changes_between_members_as_percent_of_their_mean_size": 33.5}, "r²SCAN against HSE06": {"on_each_member's_sign": {"agree": 3, "disagree": 0, "too_close_to_tell": 2}, "on_each_pair's_order": {"agree": 9, "disagree": 0, "too_close_to_tell": 1}, "mean_difference": 0.2, "mean_absolute_difference_as_percent_of_the_mean_size": 25.3, "mean_absolute_difference_in_changes_between_members_as_percent_of_their_mean_size": 24.1}}}]}